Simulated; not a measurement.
{"formula": "CaY2Se4", "space_group": "Pnma", "property": "Bader charges", "method": {"name": "r²SCAN+rVV10, with Bader's analysis of the density", "program": "our DFT code", "known_error": "In our tests on over 100 crystals, our DFT code's and VASP's mean charges of an element differed by 0.01 e in the median, and by about 0.3 e at most, in perchlorates, where our DFT code's match a calculation with all the electrons."}, "notes": ["A Bader charge is not an oxidation state: in a salt it's usually smaller, and in an alloy it also counts how the atoms share the space.", "Our own script averages the atoms' charges, and gives any maximum of the density on a bond between two like atoms of a non-metal or metalloid to those atoms.", "The remaining notes are on the crystal's structure and ground state.", "The gap in r²SCAN+rVV10 is typically 20 to 30% too narrow, by our tests."], "caution": "The crystal's structure or ground state is in some doubt; see the notes after the results.", "values": {"mean_charges_e": {"Ca": 1.52, "Y": 1.97, "Se": -1.37}, "mean_basin_volumes_Å3": {"Ca": 14.2, "Y": 15.1, "Se": 35.4}}, "structure": {"cell": {"a": 13.46, "b": 4.038, "c": 13.689}, "sites": [["Ca", "4c", 0.13, 0.25, 0.0837], ["Y", "4c", 0.3525, 0.25, 0.2993], ["Y", "4c", 0.3924, 0.25, 0.9187], ["Se", "4c", 0.029, 0.25, 0.8844], ["Se", "4c", 0.2436, 0.25, 0.4779], ["Se", "4c", 0.2844, 0.25, 0.7374], ["Se", "4c", 0.4652, 0.25, 0.1195]], "relaxed_in": "r²SCAN+rVV10", "starting_structure": "a guess, made by putting other elements into another crystal's structure, and relaxing or resizing it with learned potentials"}, "ground_state": {"method": "r²SCAN+rVV10", "program": "our DFT code", "energy_above_hull_meV_per_atom": 0, "magnetic_order": "none"}, "notes_on_the_results": {"notes": ["The remaining notes are on the crystal's structure and ground state.", "Only estimates put some other structures of this formula higher, so one may still be lower. They rest partly on stored DFT results in our DFT code's r²SCAN, shifted by a fit to the scale of our DFT code's r²SCAN+rVV10, and partly on a structure that a learned potential relaxed, and DFT didn't."]}, "run_times": {"this_property": ["Our DFT code, r²SCAN+rVV10 single point with Bader charges (28 atoms, 48 k-points): 29 s on 16 vCPUs (Intel Xeon)."]}}